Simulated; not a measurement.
{"material": "amorphous Si₈₀Mg₂₀ oxide", "family": "silicate, aluminate and oxynitride glasses", "design": {"Al": 0, "Mg": 20, "Sr": 0, "La": 0, "Y": 0, "Sc": 0, "Ta": 0, "Ti": 0, "nitrogen": 0}, "nominal_atomic_percent": {"Si": 28.57, "Mg": 7.14, "O": 64.29}, "method": "One small cell of this glass, which a learned potential quenched from the melt. r²SCAN in the DFT code relaxed the atoms without spin, in a cell whose volume the potential had set, and HSE06 was run on the result. A gap lies between a cell's highest filled and lowest empty levels at Γ, so tail and defect states count. The formation energy is from the elements' crystals and O₂ and N₂ molecules, with no correction. The quench is many orders of magnitude faster than any real melt's, and the glass has no hydrogen or pores, so a deposited film may be denser or lighter. This composition may crystallise or unmix when it is really melted.", "check_against_measurements": "None of these values has been checked against measurements.", "atoms_in_the_cell": {"Mg": 6, "O": 52, "Si": 23}, "shows_crystalline_order": false, "formation_energy_ev_per_atom": -2.891, "r2scan_gap_ev": 4.382, "hse06_gap_ev": 5.451, "relaxation": {"converged": true, "steps": 6, "energy_change_ev": -0.1, "largest_force_left_ev_per_angstrom": 0.055}, "structure_from_the_learned_potential": {"cubic_cell_side_angstrom": 10.544, "positions_angstrom": {"Mg": [[10.101, 10.196, 7.435], [2.692, 2.346, 0.814], [8.508, 2.265, 7.588], [2.919, 0.816, 8.417], [0.209, 3.122, 4.022], [2.086, 4.498, 2.876]], "O": [[5.482, 1.252, 1.661], [7.84, 5.149, 9.736], [4.779, 1.889, 4.201], [5.686, 4.231, 0.2], [1.581, 7.4, 7.797], [9.795, 3.238, 5.704], [6.703, 0.121, 3.567], [10.384, 10.27, 9.833], [5.636, 4.866, 2.87], [6.955, 7.54, 0.673], [2.741, 8.13, 5.595], [9.933, 6.558, 8.932], [9.577, 4.077, 8.127], [1.45, 8.717, 0.716], [10.455, 5.829, 6.448], [1.076, 2.996, 1.904], [7.478, 8.205, 3.101], [4.943, 9.201, 0.791], [4.968, 8.628, 3.989], [9.8, 8.387, 6.984], [0.52, 10.491, 1.965], [9.794, 2.057, 0.18], [0.264, 5.118, 3.456], [7.202, 2.711, 8.933], [2.501, 8.881, 3.151], [4.587, 6.51, 1.218], [8.073, 5.162, 3.955], [6.426, 9.083, 7.962], [3.466, 4.091, 1.56], [5.685, 4.654, 8.144], [9.166, 3.71, 2.181], [6.171, 4.537, 5.492], [2.158, 3.448, 4.559], [10.382, 4.591, 0.033], [5.378, 6.82, 6.812], [5.144, 7.319, 9.405], [4.226, 0.894, 9.877], [3.445, 2.104, 6.536], [9.152, 8.832, 1.083], [10.245, 1.515, 8.074], [9.031, 6.422, 1.901], [1.474, 3.78, 7.093], [7.054, 9.051, 5.52], [3.767, 4.747, 6.315], [1.694, 10.069, 7.4], [1.713, 1.724, 9.761], [3.876, 8.845, 7.78], [3.399, 10.505, 5.022], [3.1, 0.352, 1.564], [6.996, 2.769, 3.498], [8.18, 0.395, 7.021], [5.586, 0.554, 6.422]], "Si": [[2.391, 8.63, 7.129], [2.712, 3.557, 6.069], [10.53, 9.518, 0.708], [10.482, 4.235, 6.753], [10.269, 3.323, 1.047], [8.147, 7.742, 1.709], [4.359, 1.127, 5.557], [5.383, 7.666, 0.402], [3.447, 8.996, 4.446], [9.305, 5.207, 2.915], [4.865, 4.901, 1.423], [6.869, 10.087, 6.756], [10.53, 7.096, 7.498], [5.243, 7.977, 7.954], [4.576, 0.24, 0.729], [9.399, 5.124, 9.386], [6.693, 4.317, 3.967], [0.168, 1.34, 9.576], [6.602, 4.098, 9.381], [1.993, 9.736, 1.908], [6.539, 9.114, 4.017], [5.282, 5.191, 6.693], [6.012, 1.524, 3.18]]}}, "structure_relaxed_by_dft": {"cubic_cell_side_angstrom": 10.544, "positions_angstrom": {"Mg": [[10.099, 10.18, 7.379], [2.687, 2.387, 0.82], [8.5, 2.222, 7.661], [2.911, 0.797, 8.438], [0.212, 3.145, 4.027], [2.085, 4.539, 2.881]], "O": [[5.483, 1.29, 1.645], [7.84, 5.11, 9.732], [4.762, 1.887, 4.181], [5.67, 4.217, 0.177], [1.59, 7.388, 7.821], [9.814, 3.21, 5.701], [6.668, 0.113, 3.557], [10.374, 10.268, 9.883], [5.696, 4.877, 2.835], [7.003, 7.562, 0.598], [2.688, 8.137, 5.607], [9.901, 6.562, 8.889], [9.567, 4.05, 8.123], [1.446, 8.738, 0.75], [10.512, 5.782, 6.456], [1.07, 3.034, 1.891], [7.396, 8.178, 3.074], [4.979, 9.208, 0.81], [4.94, 8.65, 4.048], [9.866, 8.372, 6.908], [0.551, 10.523, 2.012], [9.795, 2.083, 0.164], [0.269, 5.141, 3.448], [7.156, 2.665, 8.948], [2.505, 8.877, 3.151], [4.633, 6.528, 1.217], [8.105, 5.141, 3.985], [6.414, 9.079, 7.937], [3.489, 4.126, 1.589], [5.704, 4.652, 8.124], [9.161, 3.73, 2.164], [6.149, 4.552, 5.472], [2.15, 3.456, 4.564], [10.387, 4.619, 0.027], [5.333, 6.826, 6.798], [5.133, 7.327, 9.394], [4.269, 0.871, 9.858], [3.466, 2.1, 6.536], [9.168, 8.873, 1.19], [10.251, 1.471, 8.087], [9.01, 6.429, 1.909], [1.479, 3.716, 7.113], [7.092, 9.039, 5.502], [3.749, 4.747, 6.311], [1.681, 10.068, 7.426], [1.717, 1.697, 9.791], [3.863, 8.862, 7.774], [3.341, 10.524, 5.025], [3.117, 0.361, 1.554], [6.993, 2.761, 3.519], [8.177, 0.382, 7.012], [5.585, 0.523, 6.369]], "Si": [[2.368, 8.629, 7.153], [2.704, 3.542, 6.079], [10.536, 9.546, 0.766], [10.492, 4.194, 6.768], [10.261, 3.349, 1.031], [8.133, 7.757, 1.708], [4.344, 1.124, 5.541], [5.413, 7.682, 0.385], [3.416, 9.008, 4.476], [9.308, 5.212, 2.913], [4.897, 4.913, 1.408], [6.875, 10.073, 6.735], [0.009, 7.078, 7.467], [5.222, 7.988, 7.938], [4.596, 0.248, 0.72], [9.399, 5.12, 9.365], [6.711, 4.323, 3.967], [0.164, 1.324, 9.589], [6.602, 4.072, 9.372], [2.012, 9.754, 1.922], [6.51, 9.11, 4.025], [5.263, 5.195, 6.688], [6.001, 1.525, 3.176]]}}, "run_times": ["a learned potential's quench at 7 K/ps in LAMMPS, 4 melts to a run, 4 runs (398 to 400 atoms): 3,841 to 3,998 s each on 4 vCPUs (AMD EPYC).", "a learned potential's quench of 6 small cells in LAMMPS (81 atoms): 230 s on 4 vCPUs (AMD EPYC).", "r²SCAN relaxation, 6 runs (79 to 81 atoms): 20 to 67 s each on 16 vCPUs (AMD EPYC, Intel Xeon).", "r²SCAN single point, 6 runs (79 to 81 atoms): 5 to 24 s each on 16 vCPUs (AMD EPYC, Intel Xeon).", "HSE06 single point, 6 runs (79 to 81 atoms): 13 to 41 s each on 16 vCPUs (AMD EPYC, Intel Xeon)."]}